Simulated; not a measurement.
{"material": "R-3m SrZrN₂(10-14) on I-42d CuPN₂(110)", "family": "junctions of semiconductors and insulators", "design": {"substrate": "CuPN2", "film": "SrZrN2", "fit": 1}, "method": "One abrupt interface between two stoichiometric slabs in vacuum, at 0 K, with the film strained to the substrate. The bulk runs that line the slabs up are on that build too, but HSE06's edges are from an earlier one, and keep the places that they have there against the middle of r²SCAN+rVV10's gap. Indices are on the axes of each space group's standard setting. Each crystal was relaxed beforehand in r²SCAN+rVV10 in VASP. The learned potential PET-MAD ranked its faces and endings, and with D3 chose the arrangement, and but for magnetic metals and some other magnets set the film's thinning and inner displacements and each slab's far face, which DFT at first holds as they are. On earlier builds of our DFT code (PAW, 480 eV, dipole correction), r²SCAN+rVV10 first relaxed up to 6 Å on each side of the interface, and the same atoms of each slab alone, for up to three pairs of endings. The reported pair is the one that then had the highest work of separation less the cost of its two cuts, which is the potential's less what the bare slabs gain in DFT. Our DFT code's own optimiser moved every atom of the film, in the joined cell and alone, and the substrate's outer layers in the joined cell. The bare substrate stayed as it was. In the joined cell and the film alone the film also started from the evenly strained crystal's heights, and the lower result counts. Band edges are those of the unstrained bulk crystals in HSE06, plus any spin–orbit shift, lined up by the atoms' potentials in each slab's middle, and followed to the interface along any field there. The spin–orbit shifts of CuPN₂ and SrZrN₂ are from r²SCAN in VASP.", "check_against_measurements": {"summary": "The valence offsets were compared with published measurements on 103 pairs, whatever face was measured, and the conduction offsets on 40, many of them derived from measured gaps. They were 0.91 and 0.93 eV off (root mean square). Half of the valence offsets were within 0.38 eV, but 19 missed by over 1 eV, and the worst by 3.9 eV. Sorted afterwards, those with a face that is said to be made neutral by a partly filled plane, or with a warning of a field, did no better than predicting no change, and those with a gap of over 6 eV were about 1.2 eV off. The work and the dipole are unchecked. About a fifth of the library was added after this comparison: most of its magnets, ordered alloys and semimetals, every crystal of over 24 atoms, and those with Pr, Nd or a noble gas.", "properties": {"valence offset": {"bar": "missed, with a mean error in a change of 0.92 eV, against a bar of 0.35 and 1.76 for predicting no change", "least_change_taken_as_resolved": "0.95 eV"}, "conduction offset": {"bar": "missed, with a mean error in a change of 0.70 eV, against a bar of 0.35 and 1.42 for predicting no change", "least_change_taken_as_resolved": "0.95 eV"}}}, "known_limit": "Our DFT code often warns that a k-mesh, which is shifted off Γ, lacks the crystal's symmetry. For 107 bulk crystals with that warning, the HSE06 gaps were within 0.1 eV of VASP's. Its effect on the slabs is untested.", "warnings": ["Nothing tests how far the two crystals would react in time, or whether this interface could be grown. Other faces, endings or oxygen contents can give very different values."], "caution": "Some of these results are doubtful; see the notes after them.", "substrate": {"formula": "CuPN2", "space_group": "I-42d", "lattice_lengths_A": [4.45, 4.45, 7.667], "face": "(110)", "cells_in_the_ending": 1, "outer_planes_before_relaxing": "CuPN, N at 0.5 Å, CuPN at 1.8 Å, N at 2.1 Å", "on_the_relaxed_bare_face": "each element's outermost atom lies at a depth of 0.0 Å for N, 0.2 Å for Cu and 0.9 Å for P", "hse06_gap_eV": 3.29, "r2scan_rvv10_gap_without_spin_orbit_coupling_eV": 2.11, "spin_orbit_coupling_included": true, "bare_ionisation_energy_eV": 6.5, "bare_electron_affinity_eV": 3.21}, "film": {"formula": "SrZrN2", "space_group": "R-3m", "lattice_lengths_A": [3.37, 3.37, 17.731], "face": "(10-14)", "cells_in_the_ending": 1, "outer_planes_before_relaxing": "SrZrN, N at 0.3 Å, SrZrN at 2.5 Å, N at 2.8 Å", "on_the_relaxed_bare_face": "each element's outermost atom lies at a depth of 0.0 Å for Sr, 0.2 Å for N and 0.4 Å for Zr", "note": "The lattice lengths are the unstrained crystal's, and the bare levels the strained film's.", "hse06_gap_eV": 1.15, "r2scan_rvv10_gap_without_spin_orbit_coupling_eV": 0.6, "spin_orbit_coupling_included": true, "bare_ionisation_energy_eV": 3.4, "bare_electron_affinity_eV": 2.26}, "fit": "3 cells of SrZrN₂(10-14) on 3 of CuPN₂(110), with [12-3-1] along [001], in 72.4 Å² and 264 atoms; the film is strained by +4.3% and −3.0% in the plane, and started at +0.2% along its normal", "values": {"valence_offset_eV": 0.54, "conduction_offset_eV": -1.6, "work_of_separation_J_per_m2": 1.95, "shortest_distance_across_A": 1.58, "interface_dipole_eV": -2.55, "alignment": "straddling (type I), with the lower conduction edge in SrZrN₂ and the higher valence edge in SrZrN₂"}, "standard_errors": {}, "definitions": {"valence_offset_eV": "The film's valence edge less the substrate's.", "conduction_offset_eV": "The film's conduction edge less the substrate's.", "work_of_separation_J_per_m2": "The energy to part the interface into two relaxed slabs, with the film still strained.", "shortest_distance_across_A": "The shortest distance between an atom of the substrate and one of the film.", "interface_dipole_eV": "How far joining raises the film's levels against the substrate's, from where a common vacuum level puts them."}, "search": ["the learned potential PET-MAD, with D3's dispersion, relaxed 32 placings, and has a work of separation of 1.90 J/m² for this one", "CuPN₂ ends, before relaxing and in one cell of its face, in CuPN, N at 0.5 Å, CuPN at 1.8 Å, N at 2.1 Å", "SrZrN₂ ends, before relaxing and in one cell of its face, in SrZrN, N at 0.3 Å, SrZrN at 2.5 Å, N at 2.8 Å"], "other_endings": [], "bonding": "shortest distance across 1.58 Å (N–P, the film's atom first); contacts within 1.17 times their covalent radii and 0.7 Å of both atoms' shortest: N–P 1.4 per nm² at 1.58 Å, N–Cu 2.8 per nm² at 1.85–1.95 Å, Zr–N 1.4 per nm² at 2.38 Å, Sr–N 11.1 per nm² at 2.51–2.94 Å, Sr–Cu 1.4 per nm² at 2.94 Å, Zr–Cu 1.4 per nm² at 3.10 Å, Sr–P 2.8 per nm² at 3.24–3.33 Å, Zr–P 1.4 per nm² at 3.26 Å", "structure": {"cell_A": [[-5.926, 4.864, 0.0], [-3.026, -9.729, 0.0], [0.0, 0.0, 56.0]], "symbols": "N Cu P N N Cu P N N Cu P N N Cu P N N Cu P N N Cu P N N Cu P N N Cu P N N Cu P N N Cu P N N Cu P N N Cu P N N Cu P N N Cu P N N Cu P N N Cu P N N Cu P N N Cu P N N Cu P N N Cu P N N Cu P N N Cu P N N Cu P N N Cu P N N Cu P N N Cu P N N Cu P N N Cu P N N Cu P N N Cu P N N Cu P N N Cu P N N Cu P N N Cu P N N Cu P N N Cu P N N Sr Zr N N Sr Zr N N Sr Zr N N Sr Zr N N Sr Zr N N Sr Zr N N Sr Zr N N Sr Zr N N Sr Zr N N Sr Zr N N Sr Zr N N Sr Zr N N Sr Zr N N Sr Zr N N Sr Zr N N Sr Zr N N Sr Zr N N Sr Zr N N Sr Zr N N Sr Zr N N Sr Zr N N Sr Zr N N Sr Zr N N Sr Zr N N Sr Zr N N Sr Zr N N Sr Zr N N Sr Zr N N Sr Zr N N Sr Zr N", "substrate_atoms": 144, "positions_from_the_learned_potential_A": [[-2.81, -1.62, 6.79], [-4.22, -2.79, 7.08], [-2.4, -0.41, 7.65], [-5.91, 0.34, 7.56], [-2.45, -4.36, 8.59], [-1.96, -2.36, 8.59], [-4.97, -0.01, 8.86], [-6.02, 3.24, 9.13], [-5.55, 0.81, 10.18], [-2.48, -0.02, 10.4], [-4.47, -2.43, 10.42], [-2.89, -2.04, 10.66], [-6.34, 2.84, 11.74], [-4.96, -0.0, 11.98], [-2.0, -2.43, 11.98], [-2.08, -4.05, 12.24], [-2.57, -1.62, 13.28], [-4.48, -2.43, 13.55], [-2.48, -0.0, 13.55], [-5.87, 0.4, 13.82], [-2.42, -4.46, 14.86], [-2.0, -2.43, 15.12], [-4.96, -0.0, 15.12], [-6.01, 3.25, 15.39], [-5.53, 0.81, 16.43], [-2.48, -0.0, 16.7], [-4.48, -2.43, 16.7], [-2.91, -2.03, 16.96], [-6.35, 2.83, 18.0], [-4.96, -0.0, 18.27], [-2.0, -2.43, 18.27], [-2.08, -4.05, 18.54], [-2.57, -1.62, 19.58], [-4.46, -2.42, 19.87], [-2.45, -0.01, 19.83], [-5.84, 0.37, 20.06], [-2.43, -4.41, 21.14], [-2.04, -2.4, 21.67], [-4.91, -0.04, 21.38], [-6.05, 3.26, 21.62], [-5.57, 0.83, 22.58], [-2.45, -0.14, 23.03], [-4.39, -2.44, 23.14], [-2.84, -2.04, 23.61], [-6.17, 2.71, 24.31], [-4.12, -4.92, 24.92], [-1.67, -2.77, 24.86], [-2.0, -4.34, 24.75], [-6.8, -6.48, 6.79], [-5.19, 2.08, 7.08], [-6.39, -5.27, 7.65], [-0.95, 0.34, 7.56], [-3.41, 0.5, 8.59], [-5.95, -7.23, 8.59], [-0.01, -0.01, 8.86], [-4.09, -6.49, 9.13], [-3.62, -8.92, 10.18], [-6.48, -4.88, 10.4], [-5.44, 2.44, 10.42], [-3.86, 2.83, 10.66], [-4.41, -6.89, 11.74], [-5.93, 4.86, 11.98], [-2.96, 2.43, 11.98], [-3.05, 0.81, 12.24], [-6.56, -6.48, 13.28], [-5.44, 2.43, 13.55], [-6.47, -4.86, 13.55], [-0.91, 0.4, 13.82], [-3.39, 0.4, 14.86], [-2.96, 2.43, 15.12], [-8.95, -4.86, 15.12], [-4.08, -6.48, 15.39], [-3.6, -8.91, 16.43], [-6.47, -4.86, 16.7], [-5.44, 2.43, 16.7], [-3.87, 2.83, 16.96], [-4.42, -6.89, 18.0], [-8.95, -4.86, 18.27], [-5.99, -7.3, 18.27], [-3.05, 0.81, 18.54], [-6.56, -6.48, 19.58], [-5.46, 2.42, 19.84], [-6.47, -4.85, 19.85], [-0.88, 0.42, 20.05], [-3.34, 0.4, 21.14], [-2.94, 2.41, 21.33], [-3.03, -9.71, 21.4], [-4.13, -6.46, 21.64], [-3.64, -8.92, 22.67], [-6.51, -4.81, 23.1], [-5.42, 2.44, 22.91], [-3.83, 2.87, 23.05], [-4.39, -7.01, 24.28], [-5.03, 0.03, 24.33], [-2.98, 2.3, 24.4], [-3.23, 0.74, 24.67], [-7.77, -1.62, 6.79], [-3.26, -7.65, 7.08], [-7.36, -0.41, 7.65], [-4.94, -4.52, 7.56], [-7.41, -4.36, 8.59], [-6.92, -2.36, 8.59], [-4.0, -4.87, 8.86], [-5.05, -1.62, 9.13], [-4.58, -4.05, 10.18], [-7.44, -0.02, 10.4], [-3.51, -7.29, 10.42], [-7.85, -2.04, 10.66], [-5.38, -2.02, 11.74], [-3.99, -4.86, 11.98], [-6.96, -2.43, 11.98], [-7.04, -4.05, 12.24], [-7.53, -1.62, 13.28], [-3.51, -7.3, 13.55], [-7.44, -0.0, 13.55], [-4.9, -4.46, 13.82], [-7.38, -4.46, 14.86], [-6.96, -2.43, 15.12], [-3.99, -4.86, 15.12], [-5.05, -1.62, 15.39], [-4.56, -4.05, 16.43], [-7.44, -0.0, 16.7], [-3.51, -7.3, 16.7], [-7.87, -2.03, 16.96], [-5.39, -2.03, 18.0], [-3.99, -4.86, 18.27], [-6.96, -2.43, 18.27], [-7.04, -4.05, 18.54], [-7.53, -1.62, 19.58], [-3.51, -7.27, 19.85], [-7.44, 0.01, 19.85], [-4.9, -4.43, 20.12], [-7.37, -4.45, 21.16], [-6.87, -2.41, 21.4], [-4.0, -4.83, 21.46], [-4.94, -1.65, 21.72], [-4.55, -4.06, 22.81], [-1.54, -4.83, 22.93], [-3.51, -7.3, 22.93], [-7.89, -1.92, 23.08], [-5.41, -1.96, 24.33], [-6.79, -5.59, 25.34], [-7.08, -2.32, 24.51], [-7.31, -3.89, 24.69], [-7.15, -1.35, 48.99], [-4.84, -2.56, 49.21], [-3.46, -5.84, 48.78], [-2.5, -3.43, 48.76], [-3.51, -5.76, 46.71], [-7.06, -1.86, 46.55], [-2.55, -3.3, 46.56], [-4.75, -2.89, 46.41], [-2.64, -3.42, 44.31], [-3.27, -6.0, 44.12], [-4.7, -2.7, 44.08], [-6.91, -2.24, 43.97], [-4.8, -2.76, 41.87], [-2.45, -3.71, 41.68], [-6.86, -2.04, 41.64], [-3.14, -6.44, 41.53], [-6.96, -2.1, 39.42], [-4.61, -3.05, 39.24], [-3.09, -6.25, 39.2], [-2.32, -4.16, 39.09], [-3.19, -6.31, 36.98], [-6.77, -2.39, 36.8], [-2.27, -3.97, 36.76], [-4.47, -3.5, 36.64], [-2.37, -4.02, 34.54], [-3.0, -6.6, 34.36], [-4.43, -3.31, 34.32], [-6.63, -2.84, 34.2], [-4.53, -3.36, 32.1], [-2.18, -4.32, 31.92], [-6.59, -2.65, 31.88], [-2.87, -7.04, 31.76], [-6.66, -2.7, 29.68], [-4.29, -3.62, 29.38], [-2.81, -6.9, 29.51], [-2.06, -4.8, 29.35], [-2.93, -6.92, 27.36], [-0.69, 0.32, 25.68], [-4.98, -6.39, 27.31], [-4.27, -4.36, 26.91], [-4.16, 0.27, 48.99], [-1.86, -0.94, 49.21], [-6.41, 0.64, 48.78], [-5.45, 3.05, 48.76], [-6.45, 0.73, 46.71], [-4.08, -0.24, 46.55], [-5.49, 3.19, 46.56], [-1.77, -1.26, 46.41], [-5.58, 3.06, 44.31], [-6.22, 0.49, 44.12], [-1.72, -1.08, 44.08], [-3.92, -0.61, 43.97], [-1.82, -1.14, 41.87], [-5.39, 2.77, 41.68], [-3.88, -0.42, 41.64], [-6.08, 0.05, 41.53], [-3.98, -0.48, 39.42], [-1.63, -1.43, 39.24], [-6.04, 0.24, 39.2], [-5.26, 2.33, 39.09], [-6.14, 0.18, 36.98], [-3.78, -0.77, 36.8], [-5.21, 2.52, 36.76], [-1.49, -1.88, 36.64], [-5.31, 2.46, 34.54], [-5.94, -0.11, 34.36], [-1.44, -1.68, 34.32], [-3.65, -1.22, 34.2], [-1.54, -1.74, 32.1], [-5.12, 2.17, 31.92], [-3.6, -1.02, 31.88], [-5.81, -0.56, 31.76], [-3.67, -0.99, 29.66], [-1.41, -1.94, 29.02], [-5.84, -0.35, 29.38], [-5.05, 1.76, 29.28], [-5.91, -0.22, 27.29], [-6.58, -3.2, 27.07], [-2.12, -4.98, 26.84], [-1.64, -2.32, 26.42], [-4.21, -7.83, 48.99], [-7.83, -4.18, 49.21], [-3.42, 2.27, 48.78], [-5.49, -5.05, 48.76], [-3.46, 2.35, 46.71], [-4.12, -8.35, 46.55], [-5.53, -4.92, 46.56], [-7.73, -4.51, 46.41], [-5.63, -5.04, 44.31], [-3.23, 2.11, 44.12], [-7.69, -4.32, 44.08], [-3.96, -8.72, 43.97], [-7.78, -4.38, 41.87], [-5.43, -5.34, 41.68], [-3.92, -8.53, 41.64], [-3.1, 1.67, 41.53], [-4.02, -8.59, 39.42], [-7.59, -4.68, 39.24], [-3.05, 1.86, 39.2], [-5.3, -5.78, 39.09], [-3.15, 1.8, 36.98], [-3.83, -8.88, 36.8], [-5.25, -5.59, 36.76], [-7.46, -5.12, 36.64], [-5.35, -5.65, 34.54], [-2.96, 1.51, 34.36], [-7.41, -4.93, 34.32], [-0.67, 0.4, 34.2], [-7.51, -4.99, 32.1], [-5.16, -5.94, 31.92], [-3.65, -9.13, 31.88], [-2.82, 1.06, 31.76], [-0.73, 0.58, 29.76], [-7.41, -5.31, 29.48], [-2.78, 1.08, 29.51], [-5.02, -6.34, 29.39], [-2.85, 1.29, 27.39], [-3.85, -1.32, 26.41], [-4.79, 1.83, 27.12], [-7.34, -5.84, 27.14]], "relaxed_positions_A": [[-2.81, -1.62, 6.79], [-4.22, -2.79, 7.08], [-2.4, -0.41, 7.65], [-5.91, 0.34, 7.56], [-2.45, -4.36, 8.59], [-1.96, -2.36, 8.59], [-4.97, -0.01, 8.86], [-6.02, 3.24, 9.13], [-5.55, 0.81, 10.18], [-2.48, -0.02, 10.4], [-4.47, -2.43, 10.42], [-2.89, -2.04, 10.66], [-6.34, 2.84, 11.74], [-4.96, 0.0, 11.98], [-2.0, -2.43, 11.98], [-2.08, -4.05, 12.24], [-2.57, -1.62, 13.28], [-4.48, -2.43, 13.55], [-2.48, 0.0, 13.55], [-5.87, 0.4, 13.82], [-2.42, -4.46, 14.86], [-2.0, -2.43, 15.12], [-4.96, 0.0, 15.12], [-6.01, 3.25, 15.39], [-5.53, 0.81, 16.43], [-2.48, 0.0, 16.7], [-4.48, -2.43, 16.7], [-2.91, -2.03, 16.96], [-6.35, 2.83, 18.0], [-4.96, 0.0, 18.27], [-2.0, -2.43, 18.27], [-2.08, -4.05, 18.54], [-2.57, -1.62, 19.58], [-4.46, -2.41, 19.86], [-2.48, -0.01, 19.84], [-5.86, 0.41, 20.09], [-2.4, -4.45, 21.18], [-2.03, -2.41, 21.67], [-4.95, 0.02, 21.41], [-6.01, 3.27, 21.64], [-5.5, 0.87, 22.67], [-2.32, -0.23, 23.17], [-4.39, -2.4, 23.0], [-2.92, -2.02, 23.41], [-6.06, 2.94, 24.29], [-3.98, -5.27, 25.28], [-0.56, -3.0, 25.4], [-1.26, -4.4, 25.07], [-6.8, -6.48, 6.79], [-5.19, 2.08, 7.08], [-6.39, -5.27, 7.65], [-0.95, 0.34, 7.56], [-3.41, 0.5, 8.59], [-5.95, -7.23, 8.59], [-0.01, -0.01, 8.86], [-4.09, -6.49, 9.13], [-3.62, -8.92, 10.18], [-6.48, -4.88, 10.4], [-5.44, 2.44, 10.42], [-3.86, 2.83, 10.66], [-4.41, -6.89, 11.74], [-5.93, 4.86, 11.98], [-2.96, 2.43, 11.98], [-3.05, 0.81, 12.24], [-6.56, -6.48, 13.28], [-5.44, 2.43, 13.55], [-6.47, -4.86, 13.55], [-0.91, 0.4, 13.82], [-3.39, 0.4, 14.86], [-2.96, 2.43, 15.12], [-8.95, -4.86, 15.12], [-4.08, -6.48, 15.39], [-3.6, -8.91, 16.43], [-6.47, -4.86, 16.7], [-5.44, 2.43, 16.7], [-3.87, 2.83, 16.96], [-4.42, -6.89, 18.0], [-8.95, -4.86, 18.27], [-5.99, -7.3, 18.27], [-3.05, 0.81, 18.54], [-6.56, -6.48, 19.58], [-5.44, 2.44, 19.82], [-6.46, -4.86, 19.84], [-0.9, 0.42, 20.08], [-3.36, 0.39, 21.15], [-2.9, 2.37, 21.3], [-3.03, -9.71, 21.4], [-4.1, -6.47, 21.68], [-3.62, -8.92, 22.71], [-6.44, -4.82, 23.11], [-5.35, 2.47, 22.91], [-3.74, 2.86, 23.05], [-4.4, -7.04, 24.35], [-5.18, 0.05, 24.9], [-3.0, 2.23, 24.45], [-3.22, 0.66, 24.76], [-7.77, -1.62, 6.79], [-3.26, -7.65, 7.08], [-7.36, -0.41, 7.65], [-4.94, -4.52, 7.56], [-7.41, -4.36, 8.59], [-6.92, -2.36, 8.59], [-4.0, -4.87, 8.86], [-5.05, -1.62, 9.13], [-4.58, -4.05, 10.18], [-7.44, -0.02, 10.4], [-3.51, -7.29, 10.42], [-7.85, -2.04, 10.66], [-5.38, -2.02, 11.74], [-3.99, -4.86, 11.98], [-6.96, -2.43, 11.98], [-7.04, -4.05, 12.24], [-7.53, -1.62, 13.28], [-3.51, -7.3, 13.55], [-7.44, 0.0, 13.55], [-4.9, -4.46, 13.82], [-7.38, -4.46, 14.86], [-6.96, -2.43, 15.12], [-3.99, -4.86, 15.12], [-5.05, -1.62, 15.39], [-4.56, -4.05, 16.43], [-7.44, 0.0, 16.7], [-3.51, -7.3, 16.7], [-7.87, -2.03, 16.96], [-5.39, -2.03, 18.0], [-3.99, -4.86, 18.27], [-6.96, -2.43, 18.27], [-7.04, -4.05, 18.54], [-7.53, -1.62, 19.58], [-3.51, -7.27, 19.84], [-7.43, 0.01, 19.85], [-4.89, -4.45, 20.1], [-7.37, -4.44, 21.16], [-6.91, -2.46, 21.44], [-3.99, -4.84, 21.43], [-5.09, -1.61, 21.68], [-4.55, -4.05, 22.74], [-1.67, -4.63, 23.15], [-3.55, -7.31, 22.98], [-7.95, -1.88, 23.26], [-5.42, -2.06, 24.3], [-6.67, -5.74, 25.58], [-6.84, -2.8, 24.0], [-7.27, -4.01, 24.91], [-6.62, -1.58, 49.19], [-4.29, -2.8, 49.41], [-2.93, -6.11, 48.98], [-1.94, -3.64, 48.96], [-2.97, -6.0, 46.9], [-6.53, -2.13, 46.74], [-2.0, -3.53, 46.79], [-4.2, -3.14, 46.62], [-2.02, -3.5, 44.45], [-2.69, -6.23, 44.34], [-4.28, -3.09, 44.27], [-6.27, -2.3, 44.12], [-4.27, -3.01, 42.05], [-1.93, -3.96, 41.86], [-6.27, -2.22, 41.89], [-2.59, -6.66, 41.72], [-6.33, -2.17, 39.59], [-4.02, -3.26, 39.45], [-2.66, -6.61, 39.43], [-1.67, -4.19, 39.26], [-2.64, -6.5, 37.18], [-6.24, -2.61, 37.0], [-1.68, -4.16, 37.04], [-3.92, -3.7, 36.85], [-1.73, -4.07, 34.7], [-2.41, -6.79, 34.55], [-3.97, -3.62, 34.57], [-6.01, -2.92, 34.39], [-3.93, -3.46, 32.28], [-1.63, -4.48, 32.03], [-6.01, -2.77, 32.15], [-2.27, -7.13, 31.98], [-6.11, -2.79, 29.84], [-3.77, -3.73, 29.59], [-2.33, -7.26, 29.83], [-1.41, -4.74, 29.42], [-2.36, -6.97, 27.53], [-0.57, 0.32, 25.88], [-4.47, -6.52, 27.63], [-3.73, -4.39, 27.0], [-3.63, 0.04, 49.19], [-1.3, -1.18, 49.41], [-5.87, 0.38, 48.98], [-4.88, 2.85, 48.96], [-5.91, 0.48, 46.9], [-3.54, -0.51, 46.73], [-4.94, 2.96, 46.78], [-1.22, -1.52, 46.62], [-4.97, 2.99, 44.46], [-5.64, 0.25, 44.34], [-1.29, -1.47, 44.28], [-3.29, -0.68, 44.12], [-1.28, -1.38, 42.05], [-4.87, 2.52, 41.87], [-3.29, -0.6, 41.9], [-5.54, -0.18, 41.73], [-3.35, -0.54, 39.59], [-1.03, -1.64, 39.44], [-5.59, -0.11, 39.42], [-4.62, 2.27, 39.27], [-5.61, -0.07, 37.19], [-3.25, -0.99, 37.0], [-4.61, 2.37, 37.01], [-0.94, -2.08, 36.85], [-4.69, 2.4, 34.74], [-5.37, -0.31, 34.58], [-1.0, -2.04, 34.59], [-3.04, -1.3, 34.42], [-0.95, -1.83, 32.31], [-4.62, 1.94, 32.1], [-3.07, -1.28, 32.17], [-5.28, -0.75, 32.01], [-3.08, -1.15, 29.93], [-0.81, -2.1, 29.33], [-5.27, -0.65, 29.57], [-4.42, 1.53, 29.49], [-5.27, -0.6, 27.43], [-6.12, -3.28, 27.12], [-1.6, -5.08, 27.32], [-0.79, -2.38, 26.84], [-3.68, -8.07, 49.19], [-7.27, -4.43, 49.41], [-2.89, 2.0, 48.98], [-4.92, -5.26, 48.96], [-2.92, 2.11, 46.9], [-3.59, -8.61, 46.73], [-4.98, -5.15, 46.79], [-7.19, -4.76, 46.62], [-5.01, -5.12, 44.45], [-2.65, 1.88, 44.34], [-7.26, -4.71, 44.27], [-3.33, -8.78, 44.12], [-7.26, -4.64, 42.05], [-4.91, -5.58, 41.87], [-3.33, -8.71, 41.9], [-2.55, 1.44, 41.73], [-3.39, -8.64, 39.59], [-7.0, -4.89, 39.45], [-2.62, 1.5, 39.42], [-4.66, -5.82, 39.27], [-2.61, 1.59, 37.18], [-3.3, -9.09, 36.99], [-4.66, -5.75, 37.02], [-6.91, -5.33, 36.87], [-4.72, -5.68, 34.73], [-2.39, 1.31, 34.58], [-6.95, -5.23, 34.54], [-0.03, 0.39, 34.42], [-6.98, -5.22, 32.35], [-4.62, -6.12, 32.15], [-3.13, -9.45, 32.22], [-2.31, 0.9, 32.01], [-0.13, 0.51, 30.0], [-6.85, -5.47, 29.75], [-2.27, 0.81, 29.82], [-4.41, -6.37, 29.64], [-2.2, 1.17, 27.62], [-3.31, -1.87, 26.1], [-4.16, 1.55, 27.41], [-6.67, -6.05, 27.4]], "largest_force_eV_per_A": 0.039}, "notes_on_the_results": {"warnings": ["The joined cell has rearranged, moving an atom of Cu in CuPN₂ by 2.6 Å and an atom of Sr in SrZrN₂ by 1.5 Å, and another search could end elsewhere.", "The crystals have begun to react or mix, and the values include that. These atoms have lost at least half of their shortest bonds to their own crystal, and are bonded to the other: 1 N of CuPN₂ (from P to Sr) and 2 Cu of CuPN₂ (from N to N).", "In the joined cell, through much of the slab of SrZrN₂, some distances between neighbours have changed by about 0.3 Å beyond any strain, so it may no longer have the structure that is named.", "The film is thin, and has vacuum above it, so one under an electrode could keep more polarisation. Where the cell is wide enough, it may have lost its field by splitting into columns that are polarised in opposite directions, in a pattern that depends on the cell and can differ between the joined cell and the film alone. The comparison with measurements had nearly rigid films, and doesn't test a freed one."]}, "run_times": ["structure search with the learned potential PET-MAD and D3 (264 atoms): 1,107 s on 16 vCPUs (AMD EPYC).", "r²SCAN+rVV10 potentials and edges of a bulk crystal in our DFT code, 2 runs (4 to 8 atoms): 5 to 6 s each on 16 vCPUs (AMD EPYC).", "HSE06 band edges of a bulk crystal in our DFT code, 2 runs (4 to 8 atoms): 8 to 13 s each on 16 vCPUs (AMD EPYC).", "r²SCAN+rVV10 relaxation of a slab in our DFT code, 3 runs (120 to 264 atoms): 118 to 2,112 s each on 16 vCPUs (AMD EPYC, Intel Xeon).", "r²SCAN+rVV10 single point of a slab in our DFT code, 3 runs (120 to 264 atoms): 90 to 493 s each on 16 vCPUs (AMD EPYC, Intel Xeon).", "r²SCAN+rVV10 single point of a slab in our DFT code, 3 runs (264 atoms): 345 to 1,479 s each on 16 vCPUs (AMD EPYC, Intel Xeon).", "r²SCAN+rVV10 single point of a slab in our DFT code, 4 runs (120 to 144 atoms): 136 to 322 s each on 8 vCPUs (Intel Xeon).", "potentials and band edges of a bulk crystal in our DFT code, in r²SCAN+rVV10, 2 runs (4 to 8 atoms): 4 to 16 s each on 16 vCPUs (AMD EPYC, Intel Xeon).", "r²SCAN+rVV10 relaxation of a slab in our DFT code, by its own optimiser, 4 runs (120 to 264 atoms): 94 to 903 s each on 32 vCPUs (AMD EPYC, Intel Xeon).", "HSE06 band edges of CuPN₂, at listed points and over the zone, in our DFT code (8 atoms): 13 s on 16 vCPUs (AMD EPYC).", "HSE06 band edges of SrZrN₂, at listed points and over the zone, in our DFT code (4 atoms): 11 s on 16 vCPUs (AMD EPYC)."]}